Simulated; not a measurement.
{"material": "Fm-3m Cu(111) on I4₁/amd TbPO₄(100)", "family": "metals on semiconductors and insulators", "design": {"substrate": "TbPO4", "film": "Cu", "fit": 1}, "method": "One abrupt interface between two stoichiometric slabs in vacuum, at 0 K, with the film strained to the substrate. Indices are on the axes of each space group's standard setting. Each crystal was relaxed beforehand in r²SCAN+rVV10 in VASP. The learned potential PET-MAD ranked its faces and endings, and with D3 chose the arrangement, and but for magnetic metals and some other magnets set the film's thinning and inner displacements and each slab's far face, which DFT holds as they are. r²SCAN+rVV10 in our DFT code (PAW, 480 eV, dipole correction) relaxed up to 6 Å on each side of the interface, and the same atoms of each slab alone, for up to three pairs of endings. The values are those of the pair with the highest work of separation less the cost of its two cuts, which is the potential's less what the bare slabs gain in DFT. Band edges are those of the unstrained bulk crystals in HSE06, plus any spin–orbit shift from r²SCAN in VASP, lined up by the atoms' potentials in each slab's middle, and followed to the interface along any field there.", "check_against_measurements": {"summary": "The barriers were compared with published measurements on 249 pairs, whatever face was measured and with a pair's two barriers related by its measured gap, and were 0.45 eV off for electrons and 0.53 for holes (root mean square), with the largest misses on wide gaps. Their differences between two substrates under one metal beat predicting none, though for electrons only narrowly without the gaps of over 5 eV, but those between two metals on one substrate didn't: they were 0.44 eV off against 0.38, though 70% of those measured at 0.2 eV or more had the right sign. The works were compared with those of 62 pairs, mostly from liquid drops on ceramics or glass and then raised by 28% (the median by which the solid metals' calculated surface energies exceed their liquids' measured surface tensions), and were 0.76 J/m² too high on average, most of all on nitrides, SiC and diamond, and their differences were worse than predicting none (1.04 against 0.54 J/m²). The dipole is unchecked. Where two metals' barriers were calculated to differ by 0.65 eV or more, the measured difference was typically a third of that, so a ranking of metals is the calculation's, and may not hold in real contacts. The 25 electron barriers that were calculated at 0.6 eV or less, with 1.5 eV or more for holes, were 0.5 eV too low on average. About a fifth of the library was added after this comparison: most of its magnets, ordered alloys and semimetals, every crystal of over 24 atoms, and those with Pr, Nd or a noble gas. Eleven electron barriers with those metals, seven of them Cr's, were then 0.77 eV off, or 0.43 without Cr on BN, which was 2.2 eV too low. Three more were stopped unfinished.", "properties": {"electron barrier": {"bar": "missed, with an error in a change of substrate of 0.63 eV, against a bar of 0.40 and 1.31 for predicting no change", "least_change_taken_as_resolved": "0.65 eV"}, "hole barrier": {"bar": "missed, with an error in a change of substrate of 0.80 eV, against a bar of 0.40 and 1.71 for predicting no change", "least_change_taken_as_resolved": "0.8 eV"}}, "failed": {"a barrier's change between two metals on one substrate": "an error of 0.44 eV, against a bar of 0.40 and 0.38 for predicting no change", "work of separation": "an error in a change of 1.04 J/m², against a bar of 0.45 and 0.54 for predicting no change"}}, "warnings": ["The 4f electrons of Tb are held in the core, as for a trivalent atom, by pslibrary's PAW files with an added f projector that was set by agreement with VASP.", "Nothing tests how far the two crystals would react in time, or whether this interface could be grown. Other faces, endings or oxygen contents can give very different values."], "caution": "Some of these results are doubtful; see the notes after them.", "substrate": {"formula": "TbPO4", "space_group": "I4_1/amd", "lattice_lengths_A": [6.882, 6.882, 6.04], "face": "(100)", "cells_in_the_ending": 1, "outer_planes_before_relaxing": "O₂, Tb₂P₂O₄ at 1.2 Å, O₂ at 2.4 Å", "on_the_relaxed_bare_face": "each element's outermost atom lies at a depth of 0.0 Å for O, 1.1 Å for P and 1.2 Å for Tb", "hse06_gap_eV": 7.91, "r2scan_rvv10_gap_without_spin_orbit_coupling_eV": 6.7, "spin_orbit_coupling_included": true, "bare_ionisation_energy_eV": 8.77, "bare_electron_affinity_eV": 0.87}, "film": {"formula": "Cu", "space_group": "Fm-3m", "lattice_lengths_A": [3.569, 3.569, 3.569], "face": "(111)", "cells_in_the_ending": 1, "outer_planes_before_relaxing": "Cu, Cu at 2.1 Å", "note": "The lattice lengths are the unstrained crystal's, and the bare levels the strained film's.", "bare_work_function_eV": 4.73}, "fit": "14 cells of Cu(111) on 2 of TbPO₄(100), with [2-31] along [010], in 83.1 Å² and 228 atoms; the film is strained by +4.4% and +3.1% in the plane and −2.5% along its normal", "values": {"electron_barrier_eV": 3.48, "hole_barrier_eV": 4.43, "work_of_separation_J_per_m2": 0.84, "shortest_distance_across_A": 2.02, "interface_dipole_eV": 0.39}, "standard_errors": {}, "definitions": {"electron_barrier_eV": "The substrate's conduction edge less the Fermi level.", "hole_barrier_eV": "The Fermi level less the substrate's valence edge.", "work_of_separation_J_per_m2": "The energy to part the interface into two relaxed slabs, with the film still strained.", "shortest_distance_across_A": "The shortest distance between an atom of the substrate and one of the film.", "interface_dipole_eV": "How far joining raises the film's levels against the substrate's, from where a common vacuum level puts them."}, "search": ["the learned potential PET-MAD, with D3's dispersion, relaxed 32 placings, and has a work of separation of 1.04 J/m² for this one", "TbPO₄ ends, before relaxing and in one cell of its face, in O₂, Tb₂P₂O₄ at 1.2 Å, O₂ at 2.4 Å", "the potential has no spin, and was given Y in place of Tb"], "other_endings": [], "bonding": "shortest distance across 2.02 Å (Cu–O, the film's atom first); contacts within 1.17 times their covalent radii and 0.7 Å of both atoms' shortest: Cu–O 4.8 per nm² at 2.02–2.06 Å, Cu–Tb 7.2 per nm² at 3.23–3.63 Å", "structure": {"cell_A": [[0.0, 6.882, 0.0], [-12.08, 0.0, 0.0], [0.0, 0.0, 44.8]], "symbols": "O O Tb Tb P P O O O O O O O O Tb Tb P P O O O O O O O O Tb Tb P P O O O O O O O O Tb Tb P P O O O O O O O O Tb Tb P P O O O O O O O O Tb Tb P P O O O O O O O O Tb Tb P P O O O O O O O O Tb Tb P P O O O O O O O O Tb Tb P P O O O O O O O O Tb Tb P P O O O O O O O O Tb Tb P P O O O O O O O O Tb Tb P P O O O O O O Cu Cu Cu Cu Cu Cu Cu Cu Cu Cu Cu Cu Cu Cu Cu Cu Cu Cu Cu Cu Cu Cu Cu Cu Cu Cu Cu Cu Cu Cu Cu Cu Cu Cu Cu Cu Cu Cu Cu Cu Cu Cu Cu Cu Cu Cu Cu Cu Cu Cu Cu Cu Cu Cu Cu Cu Cu Cu Cu Cu Cu Cu Cu Cu Cu Cu Cu Cu Cu Cu Cu Cu Cu Cu Cu Cu Cu Cu Cu Cu Cu Cu Cu Cu", "substrate_atoms": 144, "positions_from_the_learned_potential_A": [[-0.99, 3.44, 6.71], [-0.52, 6.88, 6.71], [-4.63, 6.88, 7.95], [-2.92, 3.44, 7.95], [-6.02, 3.44, 7.83], [-1.53, 6.88, 7.83], [-5.01, 2.25, 7.82], [-2.54, 1.19, 7.82], [-5.02, 4.63, 7.82], [-2.54, 5.69, 7.82], [-0.64, 6.88, 9.12], [-0.87, 3.44, 9.12], [-4.0, 6.88, 10.13], [-3.55, 3.44, 10.13], [-1.49, 3.44, 11.33], [-6.06, 0.0, 11.33], [-3.03, 6.88, 11.33], [-4.52, 3.44, 11.33], [-2.07, 5.68, 11.33], [-5.48, 4.65, 11.34], [-2.07, 1.21, 11.33], [-5.48, 2.23, 11.33], [-3.57, 3.44, 12.54], [-3.98, 6.88, 12.54], [-0.96, 3.44, 13.57], [-0.55, 0.0, 13.57], [-4.53, 0.0, 14.78], [-3.02, 3.44, 14.78], [-6.04, 3.44, 14.78], [-1.51, 0.0, 14.78], [-5.08, 2.24, 14.78], [-2.47, 1.2, 14.78], [-5.08, 4.65, 14.78], [-2.47, 5.68, 14.78], [-0.55, 0.0, 15.98], [-0.96, 3.44, 15.98], [-3.98, 0.0, 17.01], [-3.57, 3.44, 17.01], [-1.51, 3.44, 18.22], [-6.04, 0.0, 18.22], [-3.02, 0.0, 18.22], [-4.53, 3.44, 18.22], [-2.06, 5.68, 18.22], [-5.49, 4.65, 18.22], [-2.06, 1.2, 18.22], [-5.49, 2.24, 18.22], [-3.57, 3.44, 19.42], [-3.98, 6.88, 19.42], [-0.96, 3.44, 20.45], [-0.55, 0.0, 20.45], [-4.53, 0.0, 21.61], [-3.02, 3.44, 21.61], [-6.04, 3.44, 21.66], [-1.51, 0.0, 21.66], [-5.09, 2.24, 21.67], [-2.46, 1.21, 21.67], [-5.09, 4.65, 21.68], [-2.46, 5.68, 21.68], [-0.53, 0.01, 22.86], [-0.97, 3.44, 22.87], [-3.96, 0.01, 23.86], [-3.59, 3.43, 23.87], [-1.55, 3.44, 25.07], [-6.0, 6.88, 25.07], [-2.98, 6.87, 25.04], [-4.57, 3.45, 25.05], [-2.01, 5.68, 25.03], [-5.54, 4.64, 25.03], [-2.03, 1.2, 25.08], [-5.52, 2.24, 25.08], [-3.62, 3.49, 26.26], [-3.93, 6.83, 26.25], [-7.03, 3.44, 6.71], [-6.56, 6.88, 6.71], [-10.67, 6.88, 7.95], [-8.96, 3.44, 7.95], [-12.06, 3.44, 7.83], [-7.57, 6.88, 7.83], [-11.05, 2.25, 7.82], [-8.58, 1.19, 7.82], [-11.06, 4.63, 7.82], [-8.58, 5.69, 7.82], [-6.68, 6.88, 9.12], [-6.91, 3.44, 9.12], [-10.04, 6.88, 10.13], [-9.59, 3.44, 10.13], [-7.53, 3.44, 11.33], [-0.02, 0.0, 11.33], [-9.07, 6.88, 11.33], [-10.56, 3.44, 11.33], [-8.11, 5.68, 11.33], [-11.52, 4.65, 11.34], [-8.11, 1.21, 11.33], [-11.52, 2.23, 11.33], [-9.61, 3.44, 12.54], [-10.02, 6.88, 12.54], [-7.0, 3.44, 13.57], [-6.59, 0.0, 13.57], [-10.57, 0.0, 14.78], [-9.06, 3.44, 14.78], [0.0, 3.44, 14.78], [-7.55, 0.0, 14.78], [-11.12, 2.24, 14.78], [-8.51, 1.2, 14.78], [-11.12, 4.65, 14.78], [-8.51, 5.68, 14.78], [-6.59, 0.0, 15.98], [-7.0, 3.44, 15.98], [-10.02, 0.0, 17.01], [-9.61, 3.44, 17.01], [-7.55, 3.44, 18.22], [0.0, 0.0, 18.22], [-9.06, 0.0, 18.22], [-10.57, 3.44, 18.22], [-8.1, 5.68, 18.22], [-11.53, 4.65, 18.22], [-8.1, 1.2, 18.22], [-11.53, 2.24, 18.22], [-9.61, 3.44, 19.42], [-10.02, 6.88, 19.42], [-7.0, 3.44, 20.45], [-6.59, 0.0, 20.45], [-10.57, 0.0, 21.61], [-9.06, 3.44, 21.61], [-0.0, 3.44, 21.66], [-7.55, 0.0, 21.66], [-11.13, 2.24, 21.67], [-8.5, 1.21, 21.67], [-11.13, 4.65, 21.67], [-8.5, 5.68, 21.67], [-6.58, 0.0, 22.87], [-7.02, 3.43, 22.86], [-9.99, 0.01, 23.85], [-9.64, 3.43, 23.85], [-7.59, 3.44, 25.06], [-12.04, 6.88, 25.06], [-9.03, 0.0, 25.05], [-10.6, 3.43, 25.05], [-8.06, 5.68, 25.07], [-11.56, 4.64, 25.07], [-8.05, 1.2, 25.1], [-11.58, 2.24, 25.1], [-9.62, 3.44, 26.23], [-10.01, 6.88, 26.23], [-6.58, 2.01, 38.09], [-5.42, 2.98, 36.12], [-5.12, 1.5, 34.13], [-6.56, 1.99, 32.13], [-5.37, 2.96, 30.16], [-5.17, 1.46, 28.21], [-8.3, 3.97, 38.09], [-7.15, 4.95, 36.12], [-6.85, 3.47, 34.13], [-8.29, 3.94, 32.15], [-7.12, 4.9, 30.19], [-6.81, 3.44, 28.2], [-7.44, 6.43, 38.09], [-6.28, 0.52, 36.12], [-5.99, 5.93, 34.13], [-7.42, 6.41, 32.14], [-6.26, 0.49, 30.18], [-6.02, 5.88, 28.21], [-10.89, 3.48, 38.09], [-9.74, 4.46, 36.12], [-9.44, 2.98, 34.13], [-10.86, 3.45, 32.14], [-9.72, 4.43, 30.13], [-9.41, 2.96, 28.16], [-10.03, 5.94, 38.09], [-8.87, 0.03, 36.12], [-8.58, 5.43, 34.13], [-10.0, 5.91, 32.14], [-8.85, 0.01, 30.14], [-8.47, 5.39, 28.21], [-9.17, 1.52, 38.09], [-8.01, 2.49, 36.12], [-7.71, 1.01, 34.13], [-9.15, 1.48, 32.14], [-8.02, 2.45, 30.13], [-7.61, 0.98, 28.16], [-1.4, 2.99, 38.09], [-0.24, 3.96, 36.12], [-12.03, 2.48, 34.13], [-1.38, 2.97, 32.15], [-0.2, 3.92, 30.18], [-12.07, 2.44, 28.16], [-0.54, 5.45, 38.09], [-11.46, 6.42, 36.12], [-11.16, 4.94, 34.13], [-0.52, 5.43, 32.13], [-11.42, 6.4, 30.15], [-11.22, 4.9, 28.2], [-11.75, 1.02, 38.09], [-10.6, 2.0, 36.12], [-10.3, 0.52, 34.13], [-11.72, 1.0, 32.14], [-10.56, 1.96, 30.11], [-10.27, 0.46, 28.16], [-3.99, 2.5, 38.09], [-2.83, 3.47, 36.12], [-2.54, 1.99, 34.13], [-3.96, 2.46, 32.15], [-2.81, 3.45, 30.16], [-2.44, 1.96, 28.22], [-3.13, 4.96, 38.09], [-1.97, 5.93, 36.12], [-1.67, 4.45, 34.13], [-3.1, 4.92, 32.15], [-1.98, 5.91, 30.15], [-1.59, 4.43, 28.21], [-2.26, 0.53, 38.09], [-1.11, 1.51, 36.12], [-0.81, 0.03, 34.13], [-2.24, 0.5, 32.15], [-1.07, 1.47, 30.18], [-0.78, 6.87, 28.2], [-5.71, 4.47, 38.09], [-4.56, 5.44, 36.12], [-4.26, 3.96, 34.13], [-5.69, 4.44, 32.14], [-4.52, 5.39, 30.12], [-4.23, 3.9, 28.16], [-4.85, 0.04, 38.09], [-3.7, 1.01, 36.12], [-3.4, 6.42, 34.13], [-4.82, 0.01, 32.14], [-3.68, 0.99, 30.14], [-3.37, 6.41, 28.15]], "relaxed_positions_A": [[-0.99, 3.44, 6.71], [-0.52, 6.88, 6.71], [-4.63, 6.88, 7.95], [-2.92, 3.44, 7.95], [-6.02, 3.44, 7.83], [-1.53, 6.88, 7.83], [-5.01, 2.25, 7.82], [-2.54, 1.19, 7.82], [-5.02, 4.63, 7.82], [-2.54, 5.69, 7.82], [-0.64, 6.88, 9.12], [-0.87, 3.44, 9.12], [-4.0, 6.88, 10.13], [-3.55, 3.44, 10.13], [-1.49, 3.44, 11.33], [-6.06, 0.0, 11.33], [-3.03, 6.88, 11.33], [-4.52, 3.44, 11.33], [-2.07, 5.68, 11.33], [-5.48, 4.65, 11.34], [-2.07, 1.21, 11.33], [-5.48, 2.23, 11.33], [-3.57, 3.44, 12.54], [-3.98, 6.88, 12.54], [-0.96, 3.44, 13.57], [-0.55, 0.0, 13.57], [-4.53, 0.0, 14.78], [-3.02, 3.44, 14.78], [-6.04, 3.44, 14.78], [-1.51, 0.0, 14.78], [-5.08, 2.24, 14.78], [-2.47, 1.2, 14.78], [-5.08, 4.65, 14.78], [-2.47, 5.68, 14.78], [-0.55, 0.0, 15.98], [-0.96, 3.44, 15.98], [-3.98, 0.0, 17.01], [-3.57, 3.44, 17.01], [-1.51, 3.44, 18.22], [-6.04, 0.0, 18.22], [-3.02, 0.0, 18.22], [-4.53, 3.44, 18.22], [-2.06, 5.68, 18.22], [-5.49, 4.65, 18.22], [-2.06, 1.2, 18.22], [-5.49, 2.24, 18.22], [-3.57, 3.44, 19.42], [-3.98, 6.88, 19.42], [-0.96, 3.44, 20.45], [-0.55, 0.0, 20.45], [-4.53, 0.0, 21.65], [-3.02, 3.44, 21.65], [-6.05, 3.44, 21.67], [-1.5, 0.0, 21.67], [-5.09, 2.23, 21.66], [-2.46, 1.21, 21.66], [-5.09, 4.65, 21.67], [-2.46, 5.68, 21.67], [-0.54, 0.01, 22.87], [-0.97, 3.44, 22.87], [-3.97, 0.02, 23.88], [-3.58, 3.43, 23.88], [-1.55, 3.44, 25.14], [-6.0, 6.88, 25.14], [-2.99, 6.87, 25.06], [-4.57, 3.45, 25.06], [-2.01, 5.68, 25.03], [-5.54, 4.64, 25.03], [-2.03, 1.2, 25.09], [-5.52, 2.24, 25.09], [-3.63, 3.5, 26.28], [-3.93, 6.82, 26.27], [-7.03, 3.44, 6.71], [-6.56, 6.88, 6.71], [-10.67, 6.88, 7.95], [-8.96, 3.44, 7.95], [-12.06, 3.44, 7.83], [-7.57, 6.88, 7.83], [-11.05, 2.25, 7.82], [-8.58, 1.19, 7.82], [-11.06, 4.63, 7.82], [-8.58, 5.69, 7.82], [-6.68, 6.88, 9.12], [-6.91, 3.44, 9.12], [-10.04, 6.88, 10.13], [-9.59, 3.44, 10.13], [-7.53, 3.44, 11.33], [-0.02, 0.0, 11.33], [-9.07, 6.88, 11.33], [-10.56, 3.44, 11.33], [-8.11, 5.68, 11.33], [-11.52, 4.65, 11.34], [-8.11, 1.21, 11.33], [-11.52, 2.23, 11.33], [-9.61, 3.44, 12.54], [-10.02, 6.88, 12.54], [-7.0, 3.44, 13.57], [-6.59, 0.0, 13.57], [-10.57, 0.0, 14.78], [-9.06, 3.44, 14.78], [0.0, 3.44, 14.78], [-7.55, 0.0, 14.78], [-11.12, 2.24, 14.78], [-8.51, 1.2, 14.78], [-11.12, 4.65, 14.78], [-8.51, 5.68, 14.78], [-6.59, 0.0, 15.98], [-7.0, 3.44, 15.98], [-10.02, 0.0, 17.01], [-9.61, 3.44, 17.01], [-7.55, 3.44, 18.22], [0.0, 0.0, 18.22], [-9.06, 0.0, 18.22], [-10.57, 3.44, 18.22], [-8.1, 5.68, 18.22], [-11.53, 4.65, 18.22], [-8.1, 1.2, 18.22], [-11.53, 2.24, 18.22], [-9.61, 3.44, 19.42], [-10.02, 6.88, 19.42], [-7.0, 3.44, 20.45], [-6.59, 0.0, 20.45], [-10.57, 0.0, 21.65], [-9.06, 3.44, 21.65], [-0.01, 3.44, 21.67], [-7.54, 0.0, 21.67], [-11.13, 2.24, 21.66], [-8.5, 1.21, 21.66], [-11.13, 4.65, 21.67], [-8.5, 5.68, 21.67], [-6.58, 0.0, 22.87], [-7.01, 3.43, 22.87], [-10.0, 0.01, 23.87], [-9.64, 3.43, 23.87], [-7.59, 3.44, 25.12], [-12.04, 6.88, 25.12], [-9.03, 0.01, 25.07], [-10.6, 3.43, 25.07], [-8.08, 5.68, 25.08], [-11.56, 4.64, 25.08], [-8.06, 1.2, 25.09], [-11.58, 2.24, 25.09], [-9.63, 3.43, 26.25], [-10.01, 6.9, 26.25], [-6.57, 1.99, 38.14], [-5.41, 2.96, 36.17], [-5.11, 1.48, 34.18], [-6.56, 1.99, 32.18], [-5.36, 2.98, 30.21], [-5.17, 1.46, 28.28], [-8.29, 3.96, 38.14], [-7.14, 4.93, 36.17], [-6.84, 3.45, 34.18], [-8.29, 3.93, 32.2], [-7.12, 4.91, 30.25], [-6.81, 3.44, 28.26], [-7.43, 6.41, 38.14], [-6.27, 0.51, 36.17], [-5.98, 5.91, 34.18], [-7.42, 6.4, 32.2], [-6.25, 0.49, 30.23], [-6.02, 5.88, 28.27], [-10.88, 3.46, 38.14], [-9.72, 4.44, 36.17], [-9.43, 2.96, 34.18], [-10.85, 3.44, 32.19], [-9.71, 4.45, 30.18], [-9.4, 2.96, 28.2], [-10.02, 5.92, 38.14], [-8.86, 0.01, 36.17], [-8.56, 5.42, 34.18], [-9.99, 5.9, 32.2], [-8.85, 0.02, 30.19], [-8.46, 5.4, 28.27], [-9.15, 1.5, 38.14], [-8.0, 2.47, 36.17], [-7.7, 0.99, 34.18], [-9.14, 1.47, 32.2], [-8.02, 2.47, 30.19], [-7.61, 0.99, 28.23], [-1.39, 2.97, 38.14], [-0.23, 3.95, 36.17], [-12.02, 2.47, 34.18], [-1.37, 2.96, 32.2], [-0.2, 3.92, 30.24], [-12.07, 2.44, 28.22], [-0.53, 5.43, 38.14], [-11.45, 6.4, 36.17], [-11.15, 4.92, 34.18], [-0.51, 5.43, 32.18], [-11.41, 6.41, 30.21], [-11.22, 4.9, 28.27], [-11.74, 1.01, 38.14], [-10.59, 1.98, 36.17], [-10.29, 0.5, 34.18], [-11.71, 1.0, 32.19], [-10.56, 1.97, 30.16], [-10.27, 0.46, 28.21], [-3.98, 2.48, 38.14], [-2.82, 3.45, 36.17], [-2.52, 1.97, 34.18], [-3.95, 2.46, 32.2], [-2.81, 3.46, 30.21], [-2.43, 1.96, 28.28], [-3.11, 4.94, 38.14], [-1.96, 5.91, 36.17], [-1.66, 4.43, 34.18], [-3.1, 4.92, 32.2], [-1.98, 5.92, 30.2], [-1.58, 4.43, 28.27], [-2.25, 0.51, 38.14], [-1.1, 1.49, 36.17], [-0.8, 0.01, 34.18], [-2.24, 0.5, 32.2], [-1.07, 1.47, 30.24], [-0.78, 6.88, 28.25], [-5.7, 4.45, 38.14], [-4.55, 5.42, 36.17], [-4.25, 3.94, 34.18], [-5.67, 4.44, 32.19], [-4.51, 5.41, 30.17], [-4.23, 3.89, 28.21], [-4.84, 0.02, 38.14], [-3.68, 1.0, 36.17], [-3.39, 6.4, 34.18], [-4.81, -0.0, 32.19], [-3.67, 1.01, 30.19], [-3.36, 6.41, 28.2]], "largest_force_eV_per_A": 0.033}, "notes_on_the_results": {"known_limit": "Against measurements of liquid metals on crystals with a gap, this method's works of separation did worse than predicting no change. They are those of ideal, clean faces, and can be many times the measured ones, above all on diamond, SiC and nitrides. Where our DFT code holds a lanthanide's 4f shell in the core, it uses pslibrary's PAW files with an added f projector. That projector was set by agreement with VASP, so a repeat in VASP isn't wholly independent. "}, "run_times": ["structure search with the learned potential PET-MAD and D3 (228 atoms): 535 s on 16 vCPUs (Intel Xeon).", "r²SCAN+rVV10 potentials and edges of a bulk crystal in our DFT code (12 atoms): 5 s on 16 vCPUs (AMD EPYC).", "HSE06 band edges of a bulk crystal in our DFT code (12 atoms): 36 s on 16 vCPUs (AMD EPYC).", "r²SCAN+rVV10 relaxation of a slab in our DFT code, 3 runs (84 to 228 atoms): 52 to 1,052 s each on 16 vCPUs (AMD EPYC, Intel Xeon).", "r²SCAN+rVV10 single point of a slab in our DFT code (228 atoms): 735 s on 60 vCPUs (Intel Xeon).", "r²SCAN+rVV10 single point of a slab in our DFT code, 2 runs (84 to 144 atoms): 143 to 347 s each on 16 vCPUs (Intel Xeon)."]}